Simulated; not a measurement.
{"material": "Fm-3m ZrO₂(111) on R-3m NaScO₂(0001)", "family": "junctions of semiconductors and insulators", "design": {"substrate": "NaScO2", "film": "ZrO2 Fm-3m", "fit": 1}, "method": "One abrupt interface between two stoichiometric slabs in vacuum, at 0 K, with the film strained to the substrate. Indices are on the axes of each space group's standard setting. Each crystal was relaxed beforehand in r²SCAN+rVV10 in VASP. The learned potential PET-MAD ranked its faces and endings, and with D3 chose the arrangement, and but for magnetic metals and some other magnets set the film's thinning and inner displacements and each slab's far face, which DFT holds as they are. r²SCAN+rVV10 in our DFT code (PAW, 480 eV, dipole correction) relaxed up to 6 Å on each side of the interface, and the same atoms of each slab alone, for up to three pairs of endings. The values are those of the pair with the highest work of separation less the cost of its two cuts, which is the potential's less what the bare slabs gain in DFT. Band edges are those of the unstrained bulk crystals in HSE06, plus any spin–orbit shift from r²SCAN in VASP, lined up by the atoms' potentials in each slab's middle, and followed to the interface along any field there.", "check_against_measurements": {"summary": "The valence offsets were compared with published measurements on 103 pairs, whatever face was measured, and the conduction offsets on 40, many of them derived from measured gaps. They were 0.91 and 0.93 eV off (root mean square). Half of the valence offsets were within 0.38 eV, but 19 missed by over 1 eV, and the worst by 3.9 eV. Sorted afterwards, those with a face that is said to be made neutral by a partly filled plane, or with a warning of a field, did no better than predicting no change, and those with a gap of over 6 eV were about 1.2 eV off. The work and the dipole are unchecked. About a fifth of the library was added after this comparison: most of its magnets, ordered alloys and semimetals, every crystal of over 24 atoms, and those with Pr, Nd or a noble gas.", "properties": {"valence offset": {"bar": "missed, with a mean error in a change of 0.92 eV, against a bar of 0.35 and 1.76 for predicting no change", "least_change_taken_as_resolved": "0.95 eV"}, "conduction offset": {"bar": "missed, with a mean error in a change of 0.70 eV, against a bar of 0.35 and 1.42 for predicting no change", "least_change_taken_as_resolved": "0.95 eV"}}}, "known_limit": "Our DFT code often warns that a k-mesh, which is shifted off Γ, lacks the crystal's symmetry. For 107 bulk crystals with that warning, the HSE06 gaps were within 0.1 eV of VASP's. Its effect on the slabs is untested.", "warnings": ["Nothing tests how far the two crystals would react in time, or whether this interface could be grown. Other faces, endings or oxygen contents can give very different values."], "caution": "Some of these results are doubtful; see the notes after them.", "substrate": {"formula": "NaScO2", "space_group": "R-3m", "lattice_lengths_A": [3.155, 3.155, 16.061], "face": "(0001)", "cells_in_the_ending": 2, "outer_planes_before_relaxing": "Na, O₂ at 1.6 Å, Sc₂ at 2.7 Å", "on_the_relaxed_bare_face": "each element's outermost atom lies at a depth of 0.0 Å for Na, 1.3 Å for O and 2.3 Å for Sc", "hse06_gap_eV": 5.79, "r2scan_rvv10_gap_without_spin_orbit_coupling_eV": 4.54, "spin_orbit_coupling_included": false, "bare_ionisation_energy_eV": 2.89, "bare_electron_affinity_eV": -2.9}, "film": {"formula": "ZrO2", "space_group": "Fm-3m", "lattice_lengths_A": [5.081, 5.081, 5.081], "face": "(111)", "cells_in_the_ending": 1, "outer_planes_before_relaxing": "O, Zr at 0.7 Å, O at 1.5 Å, O at 2.9 Å", "on_the_relaxed_bare_face": "each element's outermost atom lies at a depth of 0.0 Å for O and 0.7 Å for Zr", "note": "The lattice lengths are the unstrained crystal's, and the bare levels the strained film's.", "hse06_gap_eV": 5.0, "r2scan_rvv10_gap_without_spin_orbit_coupling_eV": 3.89, "spin_orbit_coupling_included": true, "bare_ionisation_energy_eV": 7.79, "bare_electron_affinity_eV": 2.8}, "fit": "3 cells of ZrO₂(111) on 4 of NaScO₂(0001), with [11-2] along [1-210], in 34.5 Å² and 127 atoms; the film is strained by +1.4% and +1.4% in the plane and −1.3% along its normal", "values": {"valence_offset_eV": -3.88, "conduction_offset_eV": -4.67, "work_of_separation_J_per_m2": 0.38, "shortest_distance_across_A": 2.4, "interface_dipole_eV": 1.03, "alignment": "staggered (type II), with the lower conduction edge in ZrO₂ and the higher valence edge in NaScO₂"}, "standard_errors": {"valence_offset_eV": 0.2, "conduction_offset_eV": 0.2, "interface_dipole_eV": 0.2}, "definitions": {"valence_offset_eV": "The film's valence edge less the substrate's.", "conduction_offset_eV": "The film's conduction edge less the substrate's.", "work_of_separation_J_per_m2": "The energy to part the interface into two relaxed slabs, with the film still strained.", "shortest_distance_across_A": "The shortest distance between an atom of the substrate and one of the film.", "interface_dipole_eV": "How far joining raises the film's levels against the substrate's, from where a common vacuum level puts them.", "standard_errors": "Rough allowances for tied endings, a field in a slab, charge in r²SCAN's bands or a semimetal's gap on the k-mesh. They aren't statistical, and leave out the method's own error."}, "search": ["the learned potential PET-MAD, with D3's dispersion, relaxed 32 placings, and has a work of separation of 0.91 J/m² for this one", "NaScO₂(0001) is made neutral by a partly filled outer plane, and ends, before relaxing and in 2 cells of its face, in Na, O₂ at 1.6 Å, Sc₂ at 2.7 Å", "ZrO₂ ends, before relaxing and in one cell of its face, in O, Zr at 0.7 Å, O at 1.5 Å, O at 2.9 Å"], "other_endings": [], "bonding": "shortest distance across 2.40 Å (O–Na, the film's atom first); contacts within 1.17 times their covalent radii and 0.7 Å of both atoms' shortest: O–Na 5.8 per nm² at 2.40–2.44 Å", "structure": {"cell_A": [[-6.31, 0.0, 0.0], [3.155, -5.465, 0.0], [0.0, 0.0, 56.0]], "symbols": "Na O O Sc Sc O O Na Na O O Sc Sc O O Na Na O O Sc Sc O O Na Na O O Sc Sc O O Na Na O O Sc Sc O O Na Na O O Sc Sc O O Na Na O O Sc Sc O O Na Na O O Sc Sc O O Na O Zr O O Zr O O Zr O O Zr O O Zr O O Zr O O Zr O O Zr O O Zr O O Zr O O Zr O O Zr O O Zr O O Zr O O Zr O O Zr O O Zr O O Zr O O Zr O O Zr O O Zr O", "substrate_atoms": 64, "positions_from_the_learned_potential_A": [[-3.21, -1.86, 6.91], [-4.7, -2.71, 8.31], [-1.62, -2.76, 8.21], [-1.55, -0.9, 9.28], [-3.17, -3.65, 9.4], [-3.14, -1.81, 10.46], [-0.02, -1.83, 10.44], [-1.57, -2.73, 11.99], [1.57, -2.74, 12.0], [-3.16, -3.64, 13.57], [-1.58, -0.91, 13.57], [0.0, -1.82, 14.68], [-3.16, -1.82, 14.68], [-1.58, -2.73, 15.79], [-0.0, -0.0, 15.79], [-1.58, -0.91, 17.36], [-3.16, -3.64, 17.36], [-3.16, -1.82, 18.93], [0.0, -1.82, 18.93], [-4.73, -2.73, 20.04], [-1.58, -2.73, 20.04], [-1.58, -0.91, 21.15], [-3.16, -3.64, 21.15], [0.01, -1.82, 22.78], [-3.16, -1.83, 22.8], [-1.6, -2.74, 24.27], [-4.71, -2.72, 24.3], [-3.18, -3.65, 25.51], [-1.57, -0.9, 25.38], [-0.03, -1.84, 26.41], [-3.11, -1.8, 26.53], [-1.46, -2.68, 27.91], [-1.63, -4.59, 6.91], [-3.12, -5.45, 8.31], [-3.2, -0.02, 8.21], [0.02, -3.63, 9.28], [-4.75, -0.92, 9.4], [-1.56, -4.54, 10.46], [1.56, -4.57, 10.44], [0.01, -5.46, 11.99], [-0.01, -0.01, 12.0], [-4.73, -0.91, 13.57], [0.0, -3.64, 13.57], [1.58, -4.55, 14.68], [-1.58, -4.55, 14.68], [-3.16, -0.0, 15.79], [1.58, -2.73, 15.79], [0.0, -3.64, 17.36], [-4.73, -0.91, 17.36], [-1.58, -4.55, 18.93], [1.58, -4.55, 18.93], [-6.31, -0.0, 20.04], [-3.16, -0.0, 20.04], [-0.0, -3.64, 21.15], [-4.73, -0.91, 21.15], [1.59, -4.55, 22.79], [-1.59, -4.56, 22.8], [-3.17, -0.01, 24.26], [-3.14, -5.45, 24.3], [-4.76, -0.92, 25.48], [0.01, -3.64, 25.37], [1.53, -4.58, 26.44], [-1.54, -4.52, 26.52], [-0.01, -5.45, 27.89], [1.51, -5.42, 49.09], [-2.71, -1.79, 48.32], [-0.6, -1.78, 47.61], [-2.7, -1.78, 46.2], [-0.6, -1.78, 45.48], [1.51, -5.42, 44.77], [-0.6, -1.78, 43.3], [1.51, -5.42, 42.58], [-2.7, -1.78, 41.87], [1.51, -5.42, 40.4], [-2.7, -1.78, 39.69], [-0.6, -1.78, 38.97], [-2.7, -1.78, 37.51], [-0.6, -1.78, 36.79], [1.51, -5.42, 36.08], [-0.61, -1.8, 34.57], [1.5, -5.42, 33.92], [-2.74, -1.78, 33.14], [-1.57, -0.01, 31.72], [-2.7, -1.79, 31.06], [-0.76, -2.01, 30.13], [-4.8, -1.78, 49.09], [0.45, -3.61, 48.32], [-3.75, -3.6, 47.61], [0.45, -3.6, 46.2], [-3.76, -3.6, 45.48], [-4.8, -1.78, 44.77], [-3.75, -3.6, 43.3], [-4.8, -1.78, 42.58], [0.45, -3.6, 41.87], [-4.8, -1.78, 40.4], [0.45, -3.6, 39.69], [-3.75, -3.6, 38.97], [0.45, -3.6, 37.51], [-3.75, -3.6, 36.79], [-4.8, -1.78, 36.08], [-3.75, -3.59, 34.6], [-4.81, -1.78, 33.92], [0.5, -3.6, 33.12], [-4.88, -1.7, 31.68], [0.46, -3.58, 31.02], [-3.73, -3.57, 30.27], [-1.65, -3.6, 49.09], [-2.71, -5.43, 48.32], [-0.6, -5.42, 47.61], [-2.7, -5.42, 46.2], [-0.6, -5.42, 45.48], [-1.65, -3.6, 44.77], [-0.6, -5.42, 43.3], [-1.65, -3.6, 42.58], [-2.7, -5.42, 41.87], [-1.65, -3.6, 40.4], [-2.7, -5.42, 39.69], [-0.6, -5.42, 38.97], [-2.7, -5.42, 37.51], [-0.6, -5.42, 36.79], [-1.65, -3.6, 36.08], [-0.58, -5.4, 34.58], [-1.65, -3.61, 33.96], [-2.7, -5.42, 33.22], [-1.65, -3.66, 31.8], [-2.68, -5.33, 31.13], [-0.5, -5.37, 30.18]], "relaxed_positions_A": [[-3.21, -1.86, 6.91], [-4.7, -2.71, 8.31], [-1.62, -2.76, 8.21], [-1.55, -0.9, 9.28], [-3.17, -3.65, 9.4], [-3.14, -1.81, 10.46], [-0.02, -1.83, 10.44], [-1.57, -2.73, 11.99], [1.57, -2.74, 12.0], [-3.16, -3.64, 13.57], [-1.58, -0.91, 13.57], [0.0, -1.82, 14.68], [-3.16, -1.82, 14.68], [-1.58, -2.73, 15.79], [0.0, 0.0, 15.79], [-1.58, -0.91, 17.36], [-3.16, -3.64, 17.36], [-3.16, -1.82, 18.93], [0.0, -1.82, 18.93], [-4.73, -2.73, 20.04], [-1.58, -2.73, 20.04], [-1.58, -0.91, 21.15], [-3.16, -3.64, 21.15], [0.01, -1.81, 22.72], [-3.16, -1.83, 22.74], [-1.6, -2.74, 24.3], [-4.7, -2.71, 24.33], [-3.17, -3.65, 25.51], [-1.56, -0.9, 25.36], [-0.01, -1.83, 26.44], [-3.1, -1.79, 26.57], [-1.45, -2.67, 27.84], [-1.63, -4.59, 6.91], [-3.12, -5.45, 8.31], [-3.2, -0.02, 8.21], [0.02, -3.63, 9.28], [-4.75, -0.92, 9.4], [-1.56, -4.54, 10.46], [1.56, -4.57, 10.44], [0.01, -5.46, 11.99], [-0.01, -0.01, 12.0], [-4.73, -0.91, 13.57], [0.0, -3.64, 13.57], [1.58, -4.55, 14.68], [-1.58, -4.55, 14.68], [-3.16, 0.0, 15.79], [1.58, -2.73, 15.79], [0.0, -3.64, 17.36], [-4.73, -0.91, 17.36], [-1.58, -4.55, 18.93], [1.58, -4.55, 18.93], [-6.31, 0.0, 20.04], [-3.16, 0.0, 20.04], [0.0, -3.64, 21.15], [-4.73, -0.91, 21.15], [1.59, -4.54, 22.72], [-1.59, -4.55, 22.74], [-3.17, -0.01, 24.29], [-3.13, -5.44, 24.33], [-4.75, -0.92, 25.48], [0.02, -3.63, 25.35], [1.54, -4.57, 26.47], [-1.54, -4.52, 26.55], [0.01, -5.44, 27.83], [1.49, -5.44, 49.01], [-2.72, -1.81, 48.25], [-0.62, -1.8, 47.53], [-2.72, -1.8, 46.13], [-0.62, -1.8, 45.4], [1.49, -5.44, 44.69], [-0.62, -1.8, 43.22], [1.49, -5.44, 42.51], [-2.72, -1.8, 41.79], [1.49, -5.44, 40.33], [-2.72, -1.8, 39.61], [-0.62, -1.8, 38.9], [-2.72, -1.8, 37.43], [-0.61, -1.8, 36.72], [1.49, -5.44, 36.0], [-0.64, -1.82, 34.51], [1.49, -5.44, 33.81], [-2.77, -1.8, 33.05], [-1.56, -0.05, 31.67], [-2.72, -1.8, 30.94], [-0.78, -2.04, 30.1], [-4.82, -1.8, 49.01], [0.43, -3.63, 48.25], [-3.77, -3.62, 47.53], [0.44, -3.62, 46.13], [-3.78, -3.62, 45.4], [-4.82, -1.8, 44.69], [-3.77, -3.62, 43.22], [-4.82, -1.8, 42.51], [0.44, -3.62, 41.79], [-4.82, -1.8, 40.33], [0.44, -3.62, 39.61], [-3.77, -3.62, 38.9], [0.44, -3.62, 37.43], [-3.77, -3.62, 36.72], [-4.82, -1.8, 36.0], [-3.77, -3.6, 34.54], [-4.83, -1.8, 33.8], [0.48, -3.63, 33.05], [-4.93, -1.7, 31.64], [0.44, -3.59, 30.93], [-3.78, -3.56, 30.28], [-1.66, -3.62, 49.01], [-2.72, -5.45, 48.25], [-0.62, -5.44, 47.53], [-2.72, -5.44, 46.13], [-0.62, -5.44, 45.4], [-1.67, -3.62, 44.69], [-0.62, -5.44, 43.22], [-1.67, -3.62, 42.51], [-2.72, -5.44, 41.79], [-1.67, -3.62, 40.33], [-2.72, -5.44, 39.61], [-0.62, -5.44, 38.9], [-2.72, -5.44, 37.43], [-0.61, -5.44, 36.72], [-1.67, -3.62, 36.0], [-0.59, -5.43, 34.52], [-1.67, -3.62, 33.85], [-2.72, -5.43, 33.17], [-1.67, -3.7, 31.74], [-2.7, -5.34, 31.04], [-0.5, -5.41, 30.18]], "largest_force_eV_per_A": 0.035}, "notes_on_the_results": {"warnings": ["Alone, the slab of NaScO₂ has states deep in its gap, as a face that isn't fully reconstructed does. Its bare levels, the dipole and the work may therefore be far from a real surface's, and so may the line-up where the crystals hardly bond.", "In r²SCAN's narrower gaps the two crystals' bands overlap, so charge that passes between them may make the offsets too small."]}, "run_times": ["structure search with the learned potential PET-MAD and D3 (127 atoms): 269 s on 16 vCPUs (AMD EPYC).", "r²SCAN+rVV10 potentials and edges of a bulk crystal in our DFT code, 2 runs (3 to 4 atoms): 3 to 4 s each on 16 vCPUs (AMD EPYC).", "HSE06 band edges of a bulk crystal in our DFT code, 2 runs (3 to 4 atoms): 6 to 7 s each on 16 vCPUs (AMD EPYC, Intel Xeon).", "r²SCAN+rVV10 relaxation of a slab in our DFT code, 3 runs (63 to 127 atoms): 67 to 2,719 s each on 16 vCPUs (Intel Xeon).", "r²SCAN+rVV10 single point of a slab in our DFT code, 3 runs (63 to 127 atoms): 45 to 178 s each on 16 vCPUs (Intel Xeon)."]}